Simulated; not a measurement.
{"property": "local vibrational modes of a defect", "host": "hafnon, HfSiO₄", "formula": "HfSiO4", "defect": "La on a site of Hf paired with an interstitial H", "symbol": "La_Hf–H_i", "charge": "0", "space_group_of_the_host": "I4_1/amd", "series": ["Local modes of an interstitial H paired with another defect, in hafnon, HfSiO₄", "Local modes of La_Hf–H_i in hafnon, HfSiO₄, by charge", "Local modes of La_Hf–H_i(0) across hosts"], "method": "Every value is calculated by DFT, and not measured, in the plane-wave PAW program VASP 6.6.1, and is in the meta-GGA r²SCAN unless it's under another method's name. The cell has 180 sites, on the lattice of r²SCAN in our DFT code, with one mean-value k-point, a cutoff of 500 eV and the PAW files H_GW, Hf_sv_GW, La_GW, O_GW_new and Si. Each run began with a rough one in PBEsol. The form and spin that it starts from were the lowest at this charge in HSE06, in a search of many sites, shapes and spins in our DFT code, on an earlier build, in which this charge is stable for some Fermi levels. That leaves out states whose carrier spreads into the host's bands. Such a search misses a lower form in about 4% of cases. r²SCAN relaxed that start, and moved the light atom (H#1) by ±0.02 Å along three axes. The other force constants began as the perfect supercell's in r²SCAN, with guessed springs for new bonds. Those that a local mode needs were then calculated, by further moves along it, until at least 95% of it lay along calculated moves. That analysis is by our own code. To compare methods, r²SCAN, the screened hybrid HSE06 and the GGAs PBEsol and RPBE were each set to relax the defect in a cell of 96 sites with one k-point, and to move it there along the highest of those modes, up to three (only the highest of a degenerate set), allowing for a small change in their shape. All keep that one lattice. Each method's own would change its values. A stretch's anharmonic levels solve Schrödinger's equation on r²SCAN's curve along that mode alone. That leaves out its coupling to bends, rotation and the neighbours' own motion, which matters most for H between two atoms or in a strong hydrogen bond. There is no dispersion term, spin–orbit coupling, temperature or zero-point expansion of the lattice.", "lab_check": "For modes of H, r²SCAN passed a check against 43 measured lines, mostly stretches, in Si, Ge, III–V and II–VI compounds and oxides. Taking the anharmonic fundamental where one is given, it was 3.3% off on average and 12% at worst, and its changes between defects in one host were 15% off, with the right sign in all 61 that were over 3%. Ten of those stretches have only a harmonic value, which was 5% too high on average. With the same anharmonic shifts, HSE06 was about 4% off (mostly too high), PBEsol 6% (mostly too low) and RPBE 3%. Over both H and heavier atoms, 45 isotope shifts were 4.6% off. Most of the measured lines were read in abstracts, reviews and tables, and no mode in a gap of the host's bands was among them.", "known_error": "Most defects' modes in such crystals differ by under 3% between this cell and a smaller one. But among those for which the smaller was given up, as here, they differed by up to 15%, and no cell larger than this one was tried. Harder PAW files at 950 eV changed 115 defects' modes by 0.5% on average and 7% at most. Moving every atom changed three defects' by at most 0.2%. A mode near a band's edge can count as local in one cell and not in another, and one can be missed if it's weakly localised, above all in a gap, or if it lies mostly on a displaced neighbour. Under 1,000 cm⁻¹ HSE06's values, which come from its forces, are now and then rough. ", "definitions": "A local mode here lies outside the perfect crystal's phonon bands (over 1% above their top, or in a gap and 2.5% clear of them), and has at least 30% of its kinetic energy on the light atoms and their neighbours. The defect's other atoms may have modes of their own, which are given apart, and only where they were calculated and lie over 2% above the bands. The point group is that of the atoms within about 3 Å of the defect, to 0.05 Å. Modes that it makes degenerate are given as one, at their mean, since the cell's shape and its k-points can split them, and can lower the point group too. Wavenumbers are harmonic unless they're called anharmonic, and are for each element's commonest isotope. Whether a mode shows in infrared absorption or Raman scattering isn't calculated. A light atom's force constants and own wavenumbers are with every other atom held, along its three principal axes, and aren't lines of a spectrum. Its quartiles are those of the wavenumbers among which its kinetic energy along that axis is shared once all atoms move. Inside the host's bands these are rough, since they rest mostly on the perfect crystal's force constants, and are no sharp lines. A small v is a vacancy.", "notes": ["A smaller cell, of 96 sites, was tried first and given up. A light atom's bond came out 0.6% off the search's.", "PBEsol has no value for a mode that may mix strongly with others in that method, or that it found unstable."], "structure_in_r²SCAN": {"shape": "One H lies between the sites, with 1 O at 0.99 Å. One La lies on an 8-fold site of Hf, with 8 O at 2.29 to 2.58 Å. Those two atoms are 3.00 Å apart.", "point_group": "C1", "atoms_Å": {"H#1": "0.000 0.000 0.000", "O#2": "0.114 0.983 -0.086", "La#3": "1.386 1.330 -2.307", "O#4": "0.147 -1.843 0.294", "Si#5": "1.498 1.298 0.852"}, "largest_force_left_eV/Å": 0.004}, "electrons_in_r²SCAN": {"net_spin_μB": 0, "least_gap_within_one_spin_at_the_k_point_eV": 5.84, "energies_of_other_net_spins_above_it_unrelaxed_with_96_sites_and_one_k_point_eV": {"2 μB": 5.94}}, "top_of_the_host's_phonon_bands_in_r²SCAN": "1117 cm⁻¹, from the force constants of a perfect cell of 180 sites. Those lack the long-range field of the longest longitudinal optical waves, which may lie higher, or in a gap. Without that field a gap among the optical bands can also close, and a mode in it then isn't listed.", "local_modes": [{"r²SCAN_wavenumber_cm⁻¹": 3227, "degeneracy": 1, "lies": "189% above the host's phonon bands", "motion": "It mainly stretches O#2–H#1.", "shares_of_its_kinetic_energy": {"H#1": 0.94, "O#2": 0.06}, "moves_for_a_longest_of_1": {"H#1": "-0.15 -0.99 0.07", "O#2": "0.01 0.06 0.00"}, "changes_of_bonds_with_those_moves": {"H#1–O#2": 1.06}, "direction_of_H#1's_move": "86° from the c axis", "isotopes_in_r²SCAN": [{"change": "D in place of H at H#1", "wavenumber_cm⁻¹": 2350, "shift_cm⁻¹": -876.5, "ratio_of_H's_to_D's": 1.373}, {"change": "¹⁸O in place of ¹⁶O at O#2", "wavenumber_cm⁻¹": 3216, "shift_cm⁻¹": -10.5}], "anharmonic_in_r²SCAN": {"fundamental_cm⁻¹": "not given, as the stretch pulls on the neighbours too hard for one coordinate to describe it, which makes its harmonic value rough too", "change_in_O#2–H#1_in_Å_and_energy_in_eV": ["-0.267 2.850", "-0.133 0.468", "0.000 0.000", "0.133 0.227", "0.267 0.636", "0.400 0.998", "0.534 1.227", "0.667 1.313"]}, "by_method_with_96_sites_and_one_k_point_cm⁻¹": {"r²SCAN": 3145, "HSE06": 3261, "PBEsol": 2751, "RPBE": 2919}, "methods'_range_as_%_of_their_mean": 16.9}, {"r²SCAN_wavenumber_cm⁻¹": 1252, "degeneracy": 1, "lies": "12% above the host's phonon bands", "motion": "H#1 moves across its bond to O#2: a bend, or wag.", "shares_of_its_kinetic_energy": {"H#1": 0.9, "O#2": 0.05, "Si#5": 0.02}, "moves_for_a_longest_of_1": {"H#1": "0.89 -0.08 0.44", "O#2": "-0.04 0.03 -0.03"}, "direction_of_H#1's_move": "64° from the c axis", "isotopes_in_r²SCAN": [{"change": "D in place of H at H#1", "no_value": "It then mixes with other modes, or no longer counts as local."}, {"change": "¹⁸O in place of ¹⁶O at O#2", "wavenumber_cm⁻¹": 1249, "shift_cm⁻¹": -3.3}], "by_method_with_96_sites_and_one_k_point_cm⁻¹": {"r²SCAN": 1274, "HSE06": 1258, "PBEsol": 1256, "RPBE": 1264}, "methods'_range_as_%_of_their_mean": 1.4}, {"r²SCAN_wavenumber_cm⁻¹": 772, "degeneracy": 1, "lies": "in the gap between the host's phonon bands, from 681 to 877 cm⁻¹", "shares_of_its_kinetic_energy": {"O#2": 0.42, "H#1": 0.28, "Si#5": 0.21}, "moves_for_a_longest_of_1": {"H#1": "0.62 -0.09 -0.78", "O#2": "0.22 0.05 0.21", "Si#5": "-0.13 0.00 -0.10"}, "direction_of_H#1's_move": "39° from the c axis", "isotopes_in_r²SCAN": [{"change": "D in place of H at H#1", "wavenumber_cm⁻¹": 754, "shift_cm⁻¹": -18.3, "ratio_of_H's_to_D's": 1.024}, {"change": "¹⁸O in place of ¹⁶O at O#2", "wavenumber_cm⁻¹": 760, "shift_cm⁻¹": -12.8}], "by_method_with_96_sites_and_one_k_point_cm⁻¹": {"r²SCAN": 792, "HSE06": 798, "RPBE": 810}, "methods'_range_as_%_of_their_mean": 2.3}, {"r²SCAN_wavenumber_cm⁻¹": 751, "degeneracy": 1, "lies": "in the gap between the host's phonon bands, from 681 to 877 cm⁻¹", "motion": "H#1 moves across its bond to O#2: a bend, or wag.", "shares_of_its_kinetic_energy": {"H#1": 0.53, "O#2": 0.22, "Si#5": 0.12}, "moves_for_a_longest_of_1": {"H#1": "-0.36 0.18 0.91", "O#2": "0.16 0.05 0.00", "Si#5": "-0.08 -0.02 -0.04"}, "direction_of_H#1's_move": "24° from the c axis", "isotopes_in_r²SCAN": [{"change": "D in place of H at H#1", "no_value": "It then mixes with other modes, or no longer counts as local."}]}], "light_atoms_in_r²SCAN": [{"atom": "H#1", "neighbours_Å": {"O#2": 0.993}, "nearest_N_O_or_F_that_it_faces": "O#4, at 1.87 Å from it and 2.85 Å from O#2, with an angle of 168° at the H", "principal_axes": [{"axis": "-0.16 -0.99 0.07", "force_constant_eV/Å²": 36.3, "own_wavenumber_cm⁻¹": 3131, "quartiles_cm⁻¹": [3230, 3230, 3230]}, {"axis": "-0.89 0.11 -0.43", "force_constant_eV/Å²": 5.44, "own_wavenumber_cm⁻¹": 1211, "quartiles_cm⁻¹": [1250, 1250, 1250]}, {"axis": "-0.42 0.13 0.90", "force_constant_eV/Å²": 1.96, "own_wavenumber_cm⁻¹": 727, "quartiles_cm⁻¹": [750, 750, 770]}], "harmonic_zero_point_energy_saved_by_D_meV": 89}], "bonds_by_method_with_96_sites_and_one_k_point_Å": {"H#1–O#2": {"r²SCAN": 0.998, "HSE06": 0.992, "PBEsol": 1.028, "RPBE": 1.012}, "H#1···O#4": {"r²SCAN": 1.815, "HSE06": 1.828, "PBEsol": 1.69, "RPBE": 1.717}}, "host_crystal": {"primitive_cell_Å": ["3.2906 3.2906 2.9854", "-3.2906 -3.2906 2.9854", "3.2906 -3.2906 -2.9854"], "supercell_matrices": {"180 sites": [[3, 1, 1], [-1, 0, 2], [-2, -3, -2]], "96 sites": [[-2, 0, 0], [0, 0, -2], [-2, -2, -2]]}}, "run_times": ["r²SCAN relaxation, force constants and local modes, in VASP, in the small cell (97 atoms): 4,788 s on 16 vCPUs (AMD EPYC).", "r²SCAN relaxation, force constants and local modes, in VASP, in the main cell (181 atoms): 8,587 s on 32 vCPUs (AMD EPYC).", "r²SCAN relaxation and displacements, in VASP, in the small cell (97 atoms): 1,890 s on 16 vCPUs (AMD EPYC).", "HSE06 relaxation and displacements, in VASP, in the small cell, begun again by direct minimisation as density mixing had failed (97 atoms): 27,400 s on 32 vCPUs (Intel Xeon).", "PBEsol relaxation and displacements, in VASP, in the small cell (97 atoms): 950 s on 16 vCPUs (AMD EPYC).", "RPBE relaxation and displacements, in VASP, in the small cell (97 atoms): 1,091 s on 16 vCPUs (AMD EPYC).", "r²SCAN single point at another spin, in VASP, in the small cell, begun again by direct minimisation as density mixing had failed (97 atoms): 2,995 s on 16 vCPUs (AMD EPYC)."]}